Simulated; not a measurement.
{"formula": "Ti2Te", "space_group": "Pnnm", "property": "magnetic ground state among collinear orders", "method": {"name": "r²SCAN", "program": "dft", "known_error": "On metals with no moment on V to Ni or in an f shell in our tests, it told rightly whether a magnet has a net moment or is an antiferromagnet in 4 of 7, gave moments to 7 of 18 that have no magnetic order, and made weak magnets' moments several times too large. Its competing phases and elements may have used any of our builds. Put on one zero, their energies agreed within 0.13 meV per atom in nine of ten, but about one magnetic run in fifty ended in another state."}, "notes": ["The moments are spins alone, and a site's is that within a sphere whose radius is about 0.4 of its atom's shortest bond.", "A label such as Ti1 counts that element's sites, in the structure's order.", "The values with spin–orbit coupling rest on a further run, with no atom moved and the spins started along c. All the others leave it out."], "caution": "Some of these results are doubtful; see the notes after them.", "values": {"magnetic_order": "antiferromagnetic", "kind_of_order_is_decided_in_this_method": true, "net_moment_μB_per_formula_unit": 0.0, "site_moments_μB": {"Ti1": [0.5, -0.5], "Ti2": [0.46, -0.46], "Ti3": [0.52, -0.52], "Ti4": [0.28, -0.28], "Ti5": [0.45, -0.45], "Ti6": [0.57, -0.57]}, "with_spin_orbit": {"sizes_of_spin_moments_μB": {"Ti": {"from": 0.3, "to": 0.56}}}, "without_it_on_the_same_k_points": {"sizes_of_spin_moments_μB": {"Ti": {"from": 0.3, "to": 0.56}}}, "list_of_orders": [{"order": "the ground state's order (spins opposed in all of the Ti2–Ti5 pairs at 2.86 Å, none at 2.90 Å, all of the Ti1–Ti4 pairs at 2.90 Å, none at 2.94 Å, all of the Ti4–Ti4 pairs at 3.22 Å, half of the Ti5–Ti6 pairs at 5.06 Å, all of the Ti2–Ti3 pairs at 5.13 Å and all of the Ti3–Ti5 pairs at 5.14 Å)", "energy_meV_per_magnetic_atom": -3.4}, {"order": "spins opposed in half of the Ti2–Ti5 pairs at 2.86 Å, half at 2.90 Å, half of the Ti1–Ti4 pairs at 2.90 Å, half at 2.94 Å, all of the Ti4–Ti4 pairs at 3.22 Å and 3/4 of the Ti5–Ti6 pairs at 5.06 Å (0.2 to 0.7 μB on only 2/3 of the Ti)", "energy_meV_per_magnetic_atom": -2.2}, {"order": "spins opposed in half of the Ti1–Ti4 pairs at 2.90 Å, half at 2.94 Å and all of the Ti4–Ti4 pairs at 3.22 Å (0.3 to 0.6 μB on only half of the Ti)", "energy_meV_per_magnetic_atom": -1.6}, {"order": "parallel spins (0.3 μB on only 1/3 of the Ti)", "energy_meV_per_magnetic_atom": 0}]}, "structure": {"cell": {"a": 12.319, "b": 15.246, "c": 3.695}, "sites": [["Ti", "4g", 0.027, 0.102, 0], ["Ti", "4g", 0.08, 0.5709, 0], ["Ti", "4g", 0.3165, 0.6994, 0], ["Ti", "4g", 0.3729, 0.4794, 0], ["Ti", "4g", 0.4027, 0.9267, 0], ["Ti", "4g", 0.3958, 0.2327, 0], ["Te", "4g", 0.0605, 0.2892, 0], ["Te", "4g", 0.1934, 0.8503, 0], ["Te", "4g", 0.2558, 0.0802, 0]], "relaxed_in": "r²SCAN", "starting_structure": "a guess, made by putting other elements into a known structure and scaling its cell"}, "ground_state": {"method": "r²SCAN", "program": "dft", "energy_above_hull_meV_per_atom": 68}, "notes_on_the_results": {"notes": ["By their coarse meshes of k-points, the list's energies can be several meV off.", "The crystal's relaxation moved far from the starting structure.", "Another structure of this formula, one built by analogy with a form of Hf₂Te, in space group C2/m, lies 34 meV per atom below the crystal.", "Spins are parallel out to 2.86 Å, and opposed in all of the Ti2–Ti5 pairs at 2.88 Å and in all of the Ti2–Ti2 pairs at 2.93 Å. That leaves out the Ti atoms with smaller moments. The pairs that Te bridges at over 140° are Ti–Te–Ti at 5.22 Å (142°) and 5.35 Å (144°), all parallel; and Ti–Te–Ti at 5.31 Å (141°), all opposed. DFT often gives a metal weak moments that the real one lacks, so this one's may not be real.", "This is the lowest state found from 41 collinear starts. The list's distances and energies, per magnetic atom, are from rougher runs with fewer k-points, on the structure relaxed from parallel spins. With the two compared states relaxed and with the full k-points, this state lies 6.0 meV per magnetic atom below parallel spins. The list leaves out further states, from −0.4 up. The atoms that count as magnetic here are 5/6 of the Ti."]}}